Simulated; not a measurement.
{"material": "Fd-3m TiW(100) [bcc (100)] on I4/mmm OsAl₂(001)", "family": "metals on semiconductors and insulators", "design": {"substrate": "OsAl2", "film": "TiW", "fit": 1}, "method": "One abrupt interface between two stoichiometric slabs in vacuum, at 0 K, with the film strained to the substrate. Indices are on the axes of each space group's standard setting. Each crystal was relaxed beforehand in r²SCAN+rVV10 in VASP. The learned potential PET-MAD ranked its faces and endings, and with D3 chose the arrangement, and but for magnetic metals and some other magnets set the film's thinning and inner displacements and each slab's far face, which DFT holds as they are. r²SCAN+rVV10 in our DFT code (PAW, 480 eV, dipole correction) relaxed up to 6 Å on each side of the interface, and the same atoms of each slab alone, for up to three pairs of endings. The values are those of the pair with the highest work of separation less the cost of its two cuts, which is the potential's less what the bare slabs gain in DFT. Band edges are those of the unstrained bulk crystals in HSE06, plus any spin–orbit shift from r²SCAN in VASP, lined up by the atoms' potentials in each slab's middle, and followed to the interface along any field there.", "check_against_measurements": {"summary": "The barriers were compared with published measurements on 249 pairs, whatever face was measured and with a pair's two barriers related by its measured gap, and were 0.45 eV off for electrons and 0.53 for holes (root mean square), with the largest misses on wide gaps. Their differences between two substrates under one metal beat predicting none, though for electrons only narrowly without the gaps of over 5 eV, but those between two metals on one substrate didn't: they were 0.44 eV off against 0.38, though 70% of those measured at 0.2 eV or more had the right sign. The works were compared with those of 62 pairs, mostly from liquid drops on ceramics or glass and then raised by 28% (the median by which the solid metals' calculated surface energies exceed their liquids' measured surface tensions), and were 0.76 J/m² too high on average, most of all on nitrides, SiC and diamond, and their differences were worse than predicting none (1.04 against 0.54 J/m²). The dipole is unchecked. Where two metals' barriers were calculated to differ by 0.65 eV or more, the measured difference was typically a third of that, so a ranking of metals is the calculation's, and may not hold in real contacts. The 25 electron barriers that were calculated at 0.6 eV or less, with 1.5 eV or more for holes, were 0.5 eV too low on average. About a fifth of the library was added after this comparison: most of its magnets, ordered alloys and semimetals, every crystal of over 24 atoms, and those with Pr, Nd or a noble gas. Eleven electron barriers with those metals, seven of them Cr's, were then 0.77 eV off, or 0.43 without Cr on BN, which was 2.2 eV too low. Three more were stopped unfinished.", "properties": {"electron barrier": {"bar": "missed, with an error in a change of substrate of 0.63 eV, against a bar of 0.40 and 1.31 for predicting no change", "least_change_taken_as_resolved": "0.65 eV"}, "hole barrier": {"bar": "missed, with an error in a change of substrate of 0.80 eV, against a bar of 0.40 and 1.71 for predicting no change", "least_change_taken_as_resolved": "0.8 eV"}}, "failed": {"a barrier's change between two metals on one substrate": "an error of 0.44 eV, against a bar of 0.40 and 0.38 for predicting no change", "work of separation": "an error in a change of 1.04 J/m², against a bar of 0.45 and 0.54 for predicting no change"}}, "known_limit": "Against measurements of liquid metals on crystals with a gap, this method's works of separation did worse than predicting no change. They are those of ideal, clean faces, and can be many times the measured ones, above all on diamond, SiC and nitrides. Our DFT code often warns that a k-mesh, which is shifted off Γ, lacks the crystal's symmetry. For 107 bulk crystals with that warning, the HSE06 gaps were within 0.1 eV of VASP's. Its effect on the slabs is untested.", "warnings": ["TiW is a small ordered cell, which stands for a crystal whose mixed atoms are usually disordered.", "Nothing tests how far the two crystals would react in time, or whether this interface could be grown. Other faces, endings or oxygen contents can give very different values."], "caution": "Some of these results are doubtful; see the notes after them.", "substrate": {"formula": "OsAl2", "space_group": "I4/mmm", "lattice_lengths_A": [3.149, 3.149, 8.285], "face": "(001)", "cells_in_the_ending": 1, "outer_planes_before_relaxing": "Al, Os at 1.3 Å, Al at 2.7 Å", "on_the_relaxed_bare_face": "each element's outermost atom lies at a depth of 0.0 Å for Al and 1.4 Å for Os", "hse06_gap_eV": 1.03, "r2scan_rvv10_gap_without_spin_orbit_coupling_eV": 0.5, "spin_orbit_coupling_included": true, "bare_ionisation_energy_eV": 3.95, "bare_electron_affinity_eV": 2.91}, "film": {"formula": "TiW", "space_group": "Fd-3m", "lattice_lengths_A": [6.341, 6.341, 6.341], "face": "(100)", "cells_in_the_ending": 1, "outer_planes_before_relaxing": "TiW, TiW at 1.6 Å", "on_the_relaxed_bare_face": "each element's outermost atom lies at a depth of 0.0 Å for Ti and 0.2 Å for W", "note": "The lattice lengths are the unstrained crystal's, and the bare levels the strained film's.", "bare_work_function_eV": 3.88}, "fit": "1 cell of TiW(100) on 2 of OsAl₂(001), with [01-1] along [1-10], in 19.8 Å² and 52 atoms; the film is strained by −0.7% and −0.7% in the plane and +1.0% along its normal", "values": {"electron_barrier_eV": 0.65, "hole_barrier_eV": 0.39, "work_of_separation_J_per_m2": 4.7, "shortest_distance_across_A": 2.76, "interface_dipole_eV": 0.33}, "standard_errors": {"electron_barrier_eV": 0.06, "hole_barrier_eV": 0.06, "interface_dipole_eV": 0.06}, "definitions": {"electron_barrier_eV": "The substrate's conduction edge less the Fermi level.", "hole_barrier_eV": "The Fermi level less the substrate's valence edge.", "work_of_separation_J_per_m2": "The energy to part the interface into two relaxed slabs, with the film still strained.", "shortest_distance_across_A": "The shortest distance between an atom of the substrate and one of the film.", "interface_dipole_eV": "How far joining raises the film's levels against the substrate's, from where a common vacuum level puts them.", "standard_errors": "Rough allowances for tied endings, a field in a slab, charge in r²SCAN's bands or a semimetal's gap on the k-mesh. They aren't statistical, and leave out the method's own error."}, "search": ["the learned potential PET-MAD, with D3's dispersion, relaxed 32 placings, and has a work of separation of 5.10 J/m² for this one", "OsAl₂ ends, before relaxing and in one cell of its face, in Al, Os at 1.3 Å, Al at 2.7 Å", "TiW ends, before relaxing and in one cell of its face, in TiW, TiW at 1.6 Å", "TiW's indices are on its ordered cell's axes, and its (100) is the (100) face of its parent bcc"], "other_endings": [], "bonding": "shortest distance across 2.76 Å (Ti–Al, the film's atom first); contacts within 1.17 times their covalent radii and 0.7 Å of both atoms' shortest: Ti–Al 25.2 per nm² at 2.76–3.10 Å, W–Al 25.2 per nm² at 2.81–3.17 Å, Ti–Os 5.0 per nm² at 3.03 Å, W–Os 5.0 per nm² at 3.17 Å", "structure": {"cell_A": [[3.149, 3.149, 0.0], [-3.149, 3.149, 0.0], [0.0, 0.0, 50.4]], "symbols": "Al Os Al Al Os Al Al Os Al Al Os Al Al Os Al Al Os Al Al Os Al Al Os Al Al Os Al Al Os Al Al Os Al Al Os Al Ti W Ti W Ti W Ti W Ti W Ti W Ti W Ti W", "substrate_atoms": 36, "positions_from_the_learned_potential_A": [[-3.14, 3.15, 7.17], [-1.57, 4.72, 8.49], [-3.15, 3.15, 9.81], [-1.57, 4.72, 11.29], [0.0, 0.0, 12.59], [-1.57, 4.72, 13.93], [0.0, 0.0, 15.4], [1.57, 1.57, 16.73], [0.0, 0.0, 18.07], [1.57, 1.57, 19.54], [0.0, 0.0, 20.88], [1.57, 1.57, 22.21], [0.0, 0.0, 23.68], [1.57, 1.57, 25.02], [-0.0, 0.0, 26.34], [-1.57, 4.72, 27.83], [3.15, 3.15, 29.13], [-1.57, 4.72, 30.51], [0.01, 3.15, 7.17], [-1.57, 1.57, 8.49], [0.0, 3.15, 9.81], [-1.57, 1.58, 11.29], [0.0, 3.15, 12.59], [-1.57, 1.57, 13.93], [0.0, 3.15, 15.4], [-1.57, 1.57, 16.73], [0.0, 3.15, 18.07], [-1.57, 1.57, 19.54], [0.0, 3.15, 20.88], [-1.57, 1.57, 22.21], [0.0, 3.15, 23.68], [-1.57, 1.57, 25.02], [-0.0, 3.15, 26.35], [-1.57, 1.57, 27.82], [0.0, 3.15, 29.08], [-1.57, 1.58, 30.5], [-1.57, 1.58, 43.23], [-1.56, 4.73, 42.98], [0.01, 3.15, 41.63], [-3.14, 3.15, 41.61], [1.58, 1.58, 40.03], [-1.57, 1.58, 39.99], [-3.14, 3.16, 38.41], [0.01, 3.16, 38.41], [-1.57, 1.58, 36.83], [-1.57, 4.73, 36.82], [0.0, 3.15, 35.22], [-3.15, 3.15, 35.23], [-1.58, 4.72, 33.6], [-1.57, 1.57, 33.61], [-0.0, 6.3, 32.11], [0.0, 3.15, 32.21]], "relaxed_positions_A": [[-3.14, 3.15, 7.17], [-1.57, 4.72, 8.49], [-3.15, 3.15, 9.81], [-1.57, 4.72, 11.29], [0.0, 0.0, 12.59], [-1.57, 4.72, 13.93], [0.0, 0.0, 15.4], [1.57, 1.57, 16.73], [0.0, 0.0, 18.07], [1.57, 1.57, 19.54], [0.0, 0.0, 20.88], [1.57, 1.57, 22.21], [0.0, 0.0, 23.68], [1.57, 1.57, 25.02], [0.0, 0.0, 26.37], [-1.57, 4.72, 27.85], [3.15, 3.15, 29.15], [-1.57, 4.72, 30.55], [0.01, 3.15, 7.17], [-1.57, 1.57, 8.49], [0.0, 3.15, 9.81], [-1.57, 1.58, 11.29], [0.0, 3.15, 12.59], [-1.57, 1.57, 13.93], [0.0, 3.15, 15.4], [-1.57, 1.57, 16.73], [0.0, 3.15, 18.07], [-1.57, 1.57, 19.54], [0.0, 3.15, 20.88], [-1.57, 1.57, 22.21], [0.0, 3.15, 23.68], [-1.57, 1.57, 25.02], [0.0, 3.15, 26.38], [-1.57, 1.57, 27.84], [0.0, 3.15, 29.1], [-1.57, 1.57, 30.53], [-1.57, 1.57, 43.26], [-1.57, 4.73, 43.01], [0.0, 3.15, 41.66], [-3.15, 3.15, 41.65], [1.58, 1.58, 40.07], [-1.57, 1.58, 40.03], [-3.15, 3.15, 38.45], [0.0, 3.15, 38.45], [-1.57, 1.58, 36.89], [-1.57, 4.73, 36.9], [0.0, 3.15, 35.27], [-3.15, 3.15, 35.27], [-1.57, 4.72, 33.66], [-1.57, 1.58, 33.71], [-0.0, 6.3, 32.18], [0.0, 3.15, 32.27]], "largest_force_eV_per_A": 0.032}, "notes_on_the_results": {"warnings": ["The slab of OsAl₂ carries a field, by which its levels are put 0.41 eV higher at the interface than in its middle. The values are less sure for that.", "Alone, the slab of OsAl₂ has states deep in its gap, as a face that isn't fully reconstructed does. Its bare levels, the dipole and the work may therefore be far from a real surface's, and so may the line-up where the crystals hardly bond."]}, "run_times": ["structure search with the learned potential PET-MAD and D3 (52 atoms): 86 s on 16 vCPUs (AMD EPYC).", "r²SCAN+rVV10 potentials and edges of a bulk crystal in our DFT code (3 atoms): 3 s on 16 vCPUs (AMD EPYC).", "HSE06 band edges of a bulk crystal in our DFT code (3 atoms): 5 s on 16 vCPUs (AMD EPYC).", "r²SCAN+rVV10 relaxation of a slab in our DFT code, 3 runs (16 to 52 atoms): 37 to 131 s each on 16 vCPUs (Intel Xeon).", "r²SCAN+rVV10 single point of a slab in our DFT code, 3 runs (16 to 52 atoms): 26 to 363 s each on 16 vCPUs (Intel Xeon)."]}